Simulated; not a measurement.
{"formula": "BaCu5In", "space_group": "I-4m2", "property": "orbital make-up of the electronic states", "method": {"name": "r²SCAN, with Löwdin's projections of the states", "program": "our DFT code", "known_error": "In our tests on 61 crystals, our DFT code and VASP agreed within 0.05 eV on a centre and 1 point on a share nine times in ten, but another choice of orbitals often changes a share by 10 to 60% of itself, and typically moves a centre by 0.1 eV, or by 0.3 for an early metal's d and 0.7 for a metal's p."}, "notes": ["Our DFT code projects the states on free atoms' orbitals, made orthogonal by Löwdin's method, and our own script averages over energy, so counts and shares are approximate.", "A shell's centre is the mean energy of the middle 80% of its filled states, over all its element's atoms, and its marks are the means around their 10% and 90% points. Its count includes its share of the bonds, so a formally empty shell has one too.", "Energies are from the Fermi level, and states are counted down to −12 eV, or −17 for Ba 5p, In 5s and In 5p. A shell may have gaps between its marks, so its centre is a mean and needn't be a level. Weight in a distant band can pull a mark far out, and the centre too.", "Densities of states are of both spins, and are converged to about 5%, except beside narrow peaks and in dips. Those at the Fermi level are averaged over about 0.1 eV, so beside a steep edge they take in its tail.", "The rest of the states lies in shells that aren't named, such as most elements' outer s, or in no orbital, as between the atoms. Most metals' empty p shells aren't projected on, so their neighbours' counts and shares take in part of that weight.", "The empty d shell of Ba is projected on for the shares, and not for the counts.", "The d shell of Ba is wide enough to take in part of the neighbours' states, so its weight at the Fermi level can be too high.", "These states are calculated without spin–orbit coupling, which would split Ba 5p and In 5p."], "values": {"filled_shells": {"Ba 5p": {"electrons_per_atom": 6.0, "centre_eV": -13.2, "lower_mark_eV": -13.3, "upper_mark_eV": -11.2}, "Cu 3d": {"electrons_per_atom": 9.8, "centre_eV": -2.86, "lower_mark_eV": -3.7, "upper_mark_eV": -2.1}, "In 5s": {"electrons_per_atom": 1.4, "centre_eV": -6.04, "lower_mark_eV": -7.8, "upper_mark_eV": -1.3}, "In 5p": {"electrons_per_atom": 2.9, "centre_eV": -3.08, "lower_mark_eV": -5.9, "upper_mark_eV": -0.6}}, "states_at_the_fermi_level_per_eV_per_atom": 0.32, "mean_states_per_eV_per_atom_in_ranges_from_the_fermi_level": {"−1.5 to 0 eV": 0.37, "−0.3 to 0 eV": 0.41, "0 to 0.3 eV": 0.29, "0 to 1.5 eV": 0.34}, "shares_at_the_fermi_level_percent": {"Ba 5d": 28, "Cu 3d": 17, "In 5p": 16, "In 5s": 3, "the rest": 37}, "states_at_the_fermi_level_per_eV_per_atom_of_its_element": {"Ba 5d": 0.63, "Cu 3d": 0.076, "In 5s": 0.063, "In 5p": 0.35}}, "structure": {"cell": {"a": 6.718, "c": 5.349}, "sites": [["Ba", "2a", 0, 0, 0], ["Cu", "2c", 0, 0.5, 0.25], ["Cu", "8g", 0.317, 0.317, 0], ["In", "2d", 0, 0.5, 0.75]], "relaxed_in": "r²SCAN", "starting_structure": "a guess, made by putting other elements into a structure that a learned potential had relaxed, and scaling its cell"}, "ground_state": {"method": "r²SCAN", "program": "our DFT code", "energy_above_hull_meV_per_atom": 204, "magnetic_order": "none"}, "notes_on_the_results": {"notes": ["Within 1.5 eV of the Fermi level the density of states, per eV and atom and averaged over about 0.1 eV, is highest (0.54) at −0.35 eV. It stays above half of that from −0.62 to +1.43 eV. Within 1.5 eV of the Fermi level it is lowest (0.25) at −0.70 eV."]}, "run_times": {"this_property": ["Our DFT code, r²SCAN single point with density of states, 2 runs (7 atoms, 9×9×9 k-mesh, 16×16×16 k-mesh for the density of states): 32 to 33 s each on 16 vCPUs (AMD EPYC).", "Of these, the runs added for the analysis of the shells (methods run: r²SCAN) used 8.5 vCPU-minutes.", "Of these, the runs added for the analysis of the Fermi level (methods run: r²SCAN) used 8.8 vCPU-minutes.", "A calculation may also rest on runs that weren't added for it."]}}